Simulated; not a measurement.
{"formula": "La2ScTaO7", "space_group": "Imma", "property": "effective masses", "method": {"name": "r²SCAN without spin–orbit coupling or phonons, as the bare bands' conductivity masses, averaged over each edge's carriers at 300 K", "program": "The DFT code and BoltzTraP2 26.3.1", "known_error": "In our tests against HSE06 with spin–orbit coupling, r²SCAN's mean masses were 8% off for the electrons of 12 semiconductors and 13% off for the holes of nine, which were mostly too light."}, "notes": ["A carrier's mass is the harmonic mean over directions.", "The distance to the next band is the least at one k-point, among the states within 0.1 eV of the edge.", "Spin–orbit coupling on its heavy atoms can change the masses markedly.", "Coordinates of k are in the reciprocal axes of the conventional cell.", "The remaining notes are on the crystal's structure and ground state.", "In a wide-gap oxide of Ti, V, Nb, Ta, Mo or W, the gap in r²SCAN is typically 0 to 15% below the measured edge of absorption, by our tests."], "caution": "Some of these results are doubtful; see the notes after them.", "values": {"electron_mass_mₑ": 1.6, "electron_masses_by_direction_mₑ": {"along b": 0.96, "along c": 2.0, "along a": 3.3}, "electron_density_of_states_mass_mₑ": 4.1, "effective_density_of_conduction_states_at_300_K_per_cm3": 2.1e+20, "conduction_bottom_at": "zone-boundary point k = (0.5, 0, 0.5)", "distance_to_the_next_conduction_band_eV": 0.0, "hole_mass_mₑ": 1.8, "hole_masses_by_direction_mₑ": {"along a": 0.86, "along b": 3.4, "along c": 4.0}, "hole_density_of_states_mass_mₑ": 2.5, "effective_density_of_valence_states_at_300_K_per_cm3": 9.9e+19, "valence_top_at": "zone-boundary point k = (0, 0, 1)", "distance_to_the_next_valence_band_eV": 0.01}, "structure": {"cell": {"a": 7.511, "b": 7.59, "c": 10.667}, "sites": [["La", "4a", 0, 0, 0], ["La", "4c", 0.25, 0.25, 0.25], ["Sc", "4d", 0.25, 0.25, 0.75], ["Ta", "4b", 0, 0, 0.5], ["O", "4e", 0, 0.25, 0.1281], ["O", "4e", 0, 0.25, 0.4371], ["O", "4e", 0, 0.25, 0.8415], ["O", "16j", 0.1931, 0.0375, 0.624]], "relaxed_in": "r²SCAN", "starting_structure": "a guess, made by putting other elements into another crystal's structure, and relaxing or resizing it with learned potentials"}, "ground_state": {"method": "r²SCAN", "program": "dft", "energy_above_hull_meV_per_atom": 0, "magnetic_order": "none"}, "notes_on_the_results": {"notes": ["HSE06 puts the conduction bottom at Γ, so the electrons' masses may differ from these.", "With spin–orbit coupling the conduction bottom is at Γ, so the electrons' masses may differ from these."]}, "run_times": {"this_property": ["r²SCAN single point with band energies, 5 runs (22 atoms, 3×3×3 k-mesh): from 11 s (bands at 38 k-points) to 73 s (bands at 320 k-points) on 16 vCPUs (AMD EPYC), summing to 3.3 min.", "r²SCAN single point with band energies (22 atoms, 3×3×3 k-mesh, bands at 6 k-points): 14 s on 4 vCPUs (AMD EPYC).", "BoltzTraP2, band interpolation and Boltzmann transport (22 atoms, 7 bands, 503 irreducible k-points): 13 s on 4 vCPUs (AMD EPYC).", "Together these used 55 vCPU-minutes."]}}